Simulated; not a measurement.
{"formula": "Fr2Cu2F7", "space_group": "C2/m", "property": "effective masses", "method": {"name": "r²SCAN without spin–orbit coupling or phonons, as the bare bands' conductivity masses, averaged over each edge's carriers at 300 K", "program": "The DFT code and BoltzTraP2 26.3.1"}, "notes": ["A carrier's mass is the harmonic mean over directions.", "The distance to the next band is the least at one k-point, among the states within 0.1 eV of the edge.", "A density-of-states mass is that of one band with both spins which would hold as many carriers.", "Spin–orbit coupling on its heavy atoms can change the masses markedly.", "The moments are held in their order, which a real crystal may have lost at 300 K. Another order, even of nearly the same energy, can halve or double a heavy mass.", "Values are capped at 50 mₑ. A heavier mass is only rough, and the interpolation's noise can make it far too light.", "Coordinates of k are in the reciprocal axes of the conventional cell.", "The remaining notes are on the crystal's structure and ground state.", "Nearly all the compounds of Fr from which the hull is built are copies of like elements' compounds, so a missing competing phase is likelier than usual.", "r²SCAN can choose the wrong magnetic order, or give one to a crystal that really has none."], "caution": "Some of these results are doubtful; see the notes after them.", "values": {"electron_mass_mₑ": 10, "electron_masses_by_direction_mₑ": {"along b": 6.0, "at 2° from the normal to the bc plane": 8.2, "at 2° from c": "over 50"}, "electron_density_of_states_mass_mₑ": 6.4, "effective_density_of_conduction_states_at_300_K_per_cm3": 4e+20, "conduction_bottom_at": "zone-boundary point k = (0, 1, 0.5)", "distance_to_the_next_conduction_band_of_its_spin_eV": 4.87, "distance_to_the_conduction_bottom_of_the_other_spin_eV": 0.47, "hole_mass_mₑ": 6.1, "hole_masses_by_direction_mₑ": {"at 9° from a": 4.1, "at 9° from the normal to the ab plane": 5.4, "along b": 17}, "hole_density_of_states_mass_mₑ": 8.8, "effective_density_of_valence_states_at_300_K_per_cm3": 6.5e+20, "valence_top_at": "near k = (0.4, 0, −0.6)", "distance_to_the_next_valence_band_of_its_spin_eV": 0.12, "distance_to_the_valence_top_of_the_other_spin_eV": 0.01}, "structure": {"cell": {"a": 6.4, "b": 13.755, "c": 4.973, "beta": 114.93}, "sites": [["Fr", "4g", 0, 0.1688, 0], ["Cu", "4i", 0.3255, 0, 0.6661], ["F", "2c", 0, 0, 0.5], ["F", "4i", 0.3568, 0, 0.1767], ["F", "8j", 0.1825, 0.3696, 0.3359]], "relaxed_in": "r²SCAN", "starting_structure": "a guess, made by putting other elements into another crystal's structure, with its cell estimated from like compounds, by learned potentials and a fit to DFT's volumes"}, "ground_state": {"method": "r²SCAN", "program": "dft", "energy_above_hull_meV_per_atom": 74, "magnetic_order": "ferromagnetic", "kind_of_order_is_decided_in_this_method": false}, "notes_on_the_results": {"notes": ["Electrons, whose edge lies at the zone-boundary point k = (0, 1, 0.5): 6.00 mₑ along b, 8.18 at 2° from the normal to the bc plane and 130 at 2° from c, with a harmonic mean of 10.1. Their density-of-states mass, that of one band with both spins which would hold as many carriers as all their valleys do, is 6.37 mₑ. At the edge's own wavevector, the next band of its spin lies 7.28 eV higher. Among the states within 0.1 eV of the edge, that vertical distance falls to about 4.87 eV. The other spin's edge lies about 0.47 eV higher.", "The remaining notes are on the crystal's structure and ground state.", "The magnetic order is undecided, since the lowest states are too close to rank with confidence.", "The gap depends on the order: in r²SCAN and on the same k-points, another state, with opposed spins and no net moment, has a gap that is 0.07 eV wider.", "Without a U, the gap in r²SCAN of a compound with moments on an open d shell can be several times too narrow."], "on_the_method": {"known_error": "We have no test on magnets or on bands as narrow as its electrons' and holes', whose masses depend strongly on the functional, and whose real carriers often hop as small polarons."}}, "run_times": {"this_property": ["r²SCAN single point with band energies, 6 runs (11 atoms, 192 k-points, spin-polarised): from 27 s (bands at 1 k-point) to 2.1 min (bands at 303 k-points) on 16 vCPUs (Intel Xeon), summing to 7.2 min.", "BoltzTraP2, band interpolation and Boltzmann transport (11 atoms, 6 bands, 610 irreducible k-points): 7 s on 4 vCPUs (Intel Xeon).", "Together these used 1.9 vCPU-hours."]}}